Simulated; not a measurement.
{"material": "amorphous Si₇₂Ta₂₈ oxynitride with 8% N", "family": "silicate, aluminate and oxynitride glasses", "design": {"Al": 0, "Mg": 0, "Sr": 0, "La": 0, "Y": 0, "Sc": 0, "Ta": 28, "Ti": 0, "nitrogen": 8}, "nominal_atomic_percent": {"Si": 23.55, "Ta": 9.16, "O": 61.91, "N": 5.38}, "method": "One small cell of this glass, which a learned potential quenched from the melt. r²SCAN in the DFT code relaxed the atoms without spin, in a cell whose volume the potential had set, and HSE06 was run on the result. A gap lies between a cell's highest filled and lowest empty levels at Γ, so tail and defect states count. The formation energy is from the elements' crystals and O₂ and N₂ molecules, with no correction. The quench is many orders of magnitude faster than any real melt's, and the glass has no hydrogen or pores, so a deposited film may be denser or lighter. This composition may crystallise, unmix or lose nitrogen when it is really melted.", "check_against_measurements": "None of these values has been checked against measurements.", "atoms_in_the_cell": {"N": 4, "O": 52, "Si": 19, "Ta": 8}, "shows_crystalline_order": false, "formation_energy_ev_per_atom": -2.735, "r2scan_gap_ev": 3.226, "hse06_gap_ev": 4.213, "relaxation": {"converged": true, "steps": 10, "energy_change_ev": -0.422, "largest_force_left_ev_per_angstrom": 0.035}, "structure_from_the_learned_potential": {"cubic_cell_side_angstrom": 10.862, "positions_angstrom": {"N": [[0.324, 6.24, 3.737], [4.455, 1.389, 3.352], [8.131, 3.744, 0.856], [1.874, 1.28, 6.052]], "O": [[10.527, 1.261, 4.479], [4.305, 3.998, 3.952], [6.206, 4.459, 10.25], [4.236, 9.476, 3.318], [2.583, 0.045, 1.965], [9.082, 4.009, 3.364], [5.826, 6.155, 4.93], [5.681, 10.473, 7.844], [7.555, 1.067, 6.799], [0.574, 4.615, 8.704], [5.215, 6.404, 0.683], [7.008, 5.921, 2.584], [9.271, 2.459, 9.113], [8.085, 10.177, 1.037], [10.755, 2.296, 7.044], [6.308, 3.185, 7.881], [0.626, 3.617, 4.848], [1.787, 4.016, 0.022], [10.043, 8.378, 1.028], [9.902, 8.161, 9.28], [10.832, 6.11, 10.789], [7.515, 9.373, 6.225], [2.424, 6.3, 9.932], [0.023, 10.308, 7.91], [3.899, 3.437, 9.325], [6.408, 10.68, 4.212], [8.264, 6.744, 0.019], [4.282, 1.798, 7.323], [8.904, 10.16, 4.106], [3.257, 8.628, 0.959], [4.262, 10.6, 5.658], [2.594, 6.211, 2.121], [8.445, 4.733, 8.856], [8.573, 1.58, 2.681], [4.213, 4.452, 6.883], [1.846, 1.812, 9.363], [7.11, 8.2, 3.879], [10.279, 5.292, 6.544], [6.027, 9.066, 10.142], [10.185, 10.516, 10.392], [2.964, 10.524, 7.982], [3.411, 2.209, 0.757], [10.448, 10.763, 2.153], [6.062, 2.648, 5.31], [1.823, 8.49, 3.161], [6.523, 3.163, 2.804], [5.111, 0.243, 1.051], [6.814, 1.429, 9.974], [8.256, 10.135, 8.624], [8.476, 6.17, 4.814], [8.439, 3.466, 6.365], [2.876, 6.521, 4.672]], "Si": [[1.135, 5.252, 10.053], [4.286, 0.175, 7.202], [9.707, 9.97, 0.979], [7.13, 2.586, 6.528], [7.171, 6.609, 4.044], [2.719, 2.822, 10.29], [7.24, 10.463, 7.389], [3.872, 1.041, 1.756], [5.377, 2.734, 3.834], [9.772, 7.322, 10.681], [2.911, 9.383, 2.382], [9.814, 9.774, 8.994], [7.504, 9.573, 4.604], [9.618, 0.557, 3.387], [4.801, 10.751, 4.161], [4.643, 3.23, 7.923], [1.786, 6.871, 3.431], [8.128, 3.12, 2.443], [0.556, 2.158, 5.497]], "Ta": [[3.445, 6.822, 0.587], [9.812, 3.955, 7.82], [7.677, 3.182, 9.894], [4.2, 5.336, 5.206], [6.553, 10.582, 10.833], [7.03, 5.541, 0.724], [1.396, 0.8, 7.768], [10.109, 5.067, 4.62]]}}, "structure_relaxed_by_dft": {"cubic_cell_side_angstrom": 10.862, "positions_angstrom": {"N": [[0.26, 6.233, 3.68], [4.397, 1.398, 3.412], [8.053, 3.786, 0.834], [1.793, 1.154, 6.019]], "O": [[10.413, 1.277, 4.495], [4.332, 4.009, 3.956], [6.335, 4.677, 10.064], [4.201, 9.489, 3.376], [2.543, 0.038, 2.004], [9.078, 3.953, 3.343], [5.782, 6.208, 4.962], [5.711, 10.52, 7.838], [7.606, 1.058, 6.746], [0.622, 4.624, 8.693], [5.144, 6.323, 0.727], [6.94, 5.887, 2.596], [9.25, 2.478, 9.127], [8.117, 10.06, 1.057], [10.782, 2.316, 7.076], [6.352, 3.151, 7.873], [0.605, 3.578, 4.835], [1.894, 4.099, 0.01], [10.164, 8.366, 1.014], [9.894, 8.145, 9.281], [10.84, 6.078, 10.784], [7.481, 9.369, 6.189], [2.41, 6.391, 9.929], [10.861, 10.28, 7.871], [4.002, 3.427, 9.364], [6.395, 10.678, 4.166], [8.293, 6.773, 0.079], [4.259, 1.815, 7.316], [8.882, 10.137, 4.054], [3.272, 8.621, 1.022], [4.278, 10.596, 5.697], [2.573, 6.21, 2.144], [8.528, 4.767, 8.814], [8.549, 1.543, 2.588], [4.22, 4.459, 6.914], [1.878, 1.892, 9.318], [7.101, 8.179, 3.863], [10.318, 5.321, 6.495], [5.976, 9.232, 10.16], [10.169, 10.506, 10.371], [2.994, 10.544, 8.034], [3.387, 2.207, 0.775], [10.467, 10.76, 2.145], [6.087, 2.657, 5.309], [1.822, 8.463, 3.211], [6.505, 3.091, 2.776], [5.076, 0.249, 1.166], [6.811, 1.461, 10.057], [8.26, 10.123, 8.589], [8.425, 6.086, 4.813], [8.48, 3.486, 6.329], [2.819, 6.432, 4.714]], "Si": [[1.168, 5.288, 10.021], [4.301, 0.189, 7.237], [9.742, 9.937, 0.97], [7.192, 2.59, 6.507], [7.153, 6.579, 4.041], [2.753, 2.846, 10.272], [7.258, 10.465, 7.359], [3.818, 1.052, 1.802], [5.384, 2.718, 3.846], [9.808, 7.316, 10.686], [2.892, 9.382, 2.435], [9.808, 9.754, 8.971], [7.493, 9.562, 4.577], [9.59, 0.549, 3.355], [4.79, 10.756, 4.197], [4.685, 3.229, 7.922], [1.743, 6.846, 3.472], [8.12, 3.1, 2.411], [0.511, 2.118, 5.505]], "Ta": [[3.408, 6.821, 0.62], [9.874, 4.008, 7.775], [7.694, 3.191, 9.827], [4.21, 5.318, 5.23], [6.563, 10.643, 0.11], [7.027, 5.552, 0.688], [1.39, 0.761, 7.764], [10.099, 5.031, 4.606]]}}, "run_times": ["a learned potential's quench at 7 K/ps in LAMMPS, 4 melts to a run, 4 runs (397 to 401 atoms): 2,988 to 3,151 s each on 4 vCPUs (Intel Xeon).", "a learned potential's quench of 6 small cells in LAMMPS (80 atoms): 145 s on 4 vCPUs (AMD EPYC).", "r²SCAN relaxation, 6 runs (80 to 83 atoms): 34 to 46 s each on 16 vCPUs (AMD EPYC).", "r²SCAN single point, 6 runs (80 to 83 atoms): 5 to 12 s each on 16 vCPUs (AMD EPYC, Intel Xeon).", "HSE06 single point, 6 runs (80 to 83 atoms): 14 to 42 s each on 16 vCPUs (AMD EPYC, Intel Xeon)."]}